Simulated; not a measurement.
{"property": "nucleation of a metal on a surface: a small cluster", "metal": "Ru", "atoms": 2, "substrate": "chlorinated monoclinic HfO₂(-111), with 2.3 terminal Cl and 6.9 bridging Cl per nm²", "series": ["Ru clusters on chlorinated monoclinic HfO₂(-111), with 2.3 terminal Cl and 6.9 bridging Cl per nm², by the number of atoms", "Clusters of 2 atoms on chlorinated monoclinic HfO₂(-111), with 2.3 terminal Cl and 6.9 bridging Cl per nm², by the metal", "Clusters of 2 Ru atoms, by the substrate"], "slab": "The slab was cut from the bulk crystal, with 3 trilayers, of which the lowest is held. Some of the top layer's O were each exchanged for two Cl, at places that were sought with the learned potential PET-MAD and ranked in r²SCAN+rVV10. Its back has the same ending, which is held too. Its cell has 120 atoms. Its Cl are crowded, as close as about 3 Å, so a metal that takes one off also releases strain.", "method": "Plane-wave PAW DFT, with a dipole correction, a 2×2 k-mesh and 0.03 eV of Gaussian smearing, from which the energies are extrapolated to none. r²SCAN+rVV10 (cutoff 570 eV) chose the structures. PBEsol (510 eV) and rev-vdW-DF2 (510 eV) relaxed those again wherever they give a value, with no wider search. All are on r²SCAN+rVV10's lattice. HSE06+D3(BJ) (510 eV) gives single points on r²SCAN+rVV10's structures. In the DFT code each final energy had a search for lower electronic states with collinear spins, which doesn't try every magnetic order. There is no spin–orbit, zero-point or thermal term, and no vibrations were calculated. The free atom is in each method's lowest state, which needn't be the real atom's.", "search": "The learned potentials PET-MAD-S v1.6.0 and PET-OMat-S v1.0.0 (with D3) and a third one relaxed 430 random, grown and altered starts, and any that split or came within 4.3 Å of its periodic image was dropped. r²SCAN+rVV10 at 450 eV on a 1×1 k-mesh shifted off Γ began to relax 8 of their low structures, and went on with 2, of which 1 had the full settings. A potential also chose some of the relaxations' steps, but every structure here ends on DFT's own forces (at most 0.06 eV/Å, or 0.08 in the other relaxed methods).", "definitions": "On the learned potentials most of this metal's clusters break bonds of this surface, so flat and heaped ones aren't compared. The energies are of the lowest structure that was met by relaxing clusters onto the surface, and include any reaction, so the binding against free atoms is only a lower bound. A positive binding is a gain.", "known_errors": "This method missed our own marks against measurements. In r²SCAN+rVV10, dimers' binding on metals had a median error of 47% (0.09 eV; always guessing the measured median gives 34%), too strong in 6 of 14, with the right sign in 10 of 11 changes over 0.1 eV. Lone atoms' binding, nearly all on metals, had a median error of 26% (0.53 eV; always guessing the measured median gives 15%), too strong in 21 of 26, with the right sign in 48 of 62 changes over 0.1 eV. Whether the flat cluster of six is the lower gave the observed wetting in 50 of 59 pairs, and wrongly said 'wets' in 9 and 'does not wet' in 0, while guessing that metals alone are wetted gets 50. No nitride, silica or passivated face was among these. A search of twice the effort from another seed, on 5 random pairs of this sort, ended over 0.1 eV lower for 3 of 10 structures and as much higher for 1 (by at most 0.6 eV, or 4% of that one's binding against free atoms).", "doubts": ["Some of these results are doubtful; see the notes after them."], "energies_eV": {"energy per atom over the bulk metal": {"r²SCAN+rVV10": 2.93, "PBEsol": 3.0, "rev-vdW-DF2": 2.95}, "binding per atom, against free atoms": {"r²SCAN+rVV10": 3.75, "PBEsol": 4.76, "rev-vdW-DF2": 4.21, "HSE06+D3(BJ)": 3.33}}, "structures_in_r²SCAN+rVV10": {"surface_cell_ang": [[11.87, 0.0], [-4.94, 11.03]], "lowest": {"shape": "a line", "distances_between_neighbours_ang": [2.39], "each_atom's_nearest_in_the_slab_ang": ["Cl 2.38, Cl 2.46, Hf 2.49, Cl 2.50", "Cl 2.26, Cl 2.39"], "heights_over_the_clean_slab's_highest_atom_but_H_ang": [-0.47, 0.41], "slab_bonds_parted": {"Cl–Hf": 2}, "largest_move_of_a_slab_atom_but_H_ang": 3.24, "bader_charge_e": 0.41, "atoms'_Hirshfeld_moments_muB": [0.4, 1.4], "moment_of_the_cell_muB": 2.0, "highest_filled_and_lowest_empty_level_on_the_mesh_from_the_vacuum_eV": [-5.68, -4.46], "binding_within_the_cluster_lifted_off_and_frozen_eV": 2.63, "binding_of_that_frozen_cluster_to_the_slab_eV": 4.86, "distance_to_its_periodic_image_ang": 9.7, "atoms_from_its_middle_ang": ["Ru 1.10 0.14 -0.44", "Ru -1.10 -0.14 0.44"], "nearest_slab_atoms_ang": ["Cl -0.73 1.53 1.91", "Cl 0.55 2.42 -0.86", "Cl -2.19 -2.25 0.12", "Cl 1.96 -2.17 -0.32", "Hf 1.39 -0.66 -2.78", "Cl 3.41 1.02 -0.03", "Hf -1.38 0.95 -1.91", "Cl -3.56 0.84 -0.45", "O -2.31 -0.79 -2.45", "O 3.46 -0.79 -2.40", "O 2.32 1.32 -3.22"]}}, "states_in_HSE06+D3(BJ)": {"lowest": {"moment_of_the_cell_muB": 2.0, "highest_filled_and_lowest_empty_level_on_the_mesh_from_the_vacuum_eV": [-6.29, -4.15]}, "clean slab": {"band_edges_from_the_vacuum_on_a_2x2_mesh_through_Gamma_eV": [-8.44, -4.04]}}, "lone_adatom": {"in_r²SCAN+rVV10": {"each_atom's_nearest_in_the_slab_ang": ["Cl 2.29, Cl 2.35, Cl 2.39, Hf 2.43, Cl 2.45"], "heights_over_the_clean_slab's_highest_atom_but_H_ang": [-0.51], "slab_bonds_parted": {"Cl–Hf": 1}, "largest_move_of_a_slab_atom_but_H_ang": 1.3, "bader_charge_e": 0.24, "atoms'_Hirshfeld_moments_muB": [0.0], "moment_of_the_cell_muB": 0.0, "highest_filled_and_lowest_empty_level_on_the_mesh_from_the_vacuum_eV": [-5.95, -4.13]}}, "free_atom's_unpaired_electrons": {"r²SCAN+rVV10": 4.0, "PBEsol": 4.0, "rev-vdW-DF2": 4.0, "HSE06+D3(BJ)": 4.0}, "bulk_metal_cohesive_energy_eV": {"r²SCAN+rVV10": 6.67, "PBEsol": 7.77, "rev-vdW-DF2": 7.16}, "clean_slab_in_r²SCAN+rVV10": {"band_edges_from_the_vacuum_on_a_2x2_mesh_through_Gamma_eV": [-7.85, -4.4]}, "notes_on_the_results": {"doubts": ["Under the lone adatom, a slab atom over 4.5 Å away moved by 0.6 Å, so its energy may include a change of the surface itself.", "Under the lowest cluster, a slab atom over 4.5 Å away moved by 0.6 Å, so its energy may include a change of the surface itself.", "Where a surface reacts, a wider search often finds a lower lone adatom, and this one has had none. So no binding of a lone adatom, or against one, is given.", "On the learned potentials, bonds of the slab parted under 88% of the clusters of four that were let down on it. Such structures are many, so a lower one may well have been missed, for the lone adatom too."]}, "run_times": ["relaxations with a learned potential, and not DFT, 3 runs (121 to 122 atoms): 7 to 14 s each on one shared H100.", "search for a cluster's structures on the learned potential PET-MAD-S v1.6.0, 2 runs (121 to 122 atoms): 459 to 1,037 s each on 8 vCPUs (Intel Xeon).", "search for a cluster's structures on the learned potential PET-OMat-S v1.0.0, 2 runs (121 to 122 atoms): 322 to 1,165 s each on 8 vCPUs (AMD EPYC, Intel Xeon).", "r²SCAN+rVV10 points of a first look at a cluster, in the DFT code, 9 runs (121 to 122 atoms): 395 to 1,131 s each on 8 vCPUs (AMD EPYC 9755, Intel Xeon).", "r²SCAN+rVV10 points of a first look at a cluster (first steps chosen on PET-MAD-S v1.6.0, corrected to them), in the DFT code, 3 runs (121 to 122 atoms): 854 to 1,408 s each on 8 vCPUs (AMD EPYC 9755, Intel Xeon).", "r²SCAN+rVV10 points of a first look at a cluster (first steps chosen on PET-OMat-S v1.0.0, corrected to them), in the DFT code, 2 runs (121 to 122 atoms): 708 to 1,307 s each on 8 vCPUs (AMD EPYC 9755).", "r²SCAN+rVV10 points of a first look at a cluster, in the DFT code, 2 runs (122 atoms): 315 to 447 s each on 16 vCPUs (AMD EPYC).", "r²SCAN+rVV10 points that relax a cluster (first steps chosen on PET-OMat-S v1.0.0, corrected to them), in the DFT code, 2 runs (121 to 122 atoms): 150 to 530 s each on 8 vCPUs (AMD EPYC 9755, Intel Xeon).", "r²SCAN+rVV10 points that relax a cluster (first steps chosen on PET-MAD-S v1.6.0, corrected to them), in the DFT code, 2 runs (121 to 122 atoms): 151 to 353 s each on 8 vCPUs (AMD EPYC 9755).", "r²SCAN+rVV10 points that relax a cluster, with the search for lower states (first steps chosen on PET-OMat-S v1.0.0, corrected to them), in the DFT code, 2 runs (121 to 122 atoms): 913 to 1,682 s each on 16 vCPUs (AMD EPYC, Intel Xeon 6975P-C).", "PBEsol points that relax a cluster, with the search for lower states (first steps chosen on PET-OMat-S v1.0.0, corrected to them), in the DFT code, 2 runs (121 to 122 atoms): 393 to 1,147 s each on 16 vCPUs (AMD EPYC 9755, Intel Xeon).", "rev-vdW-DF2 points that relax a cluster, with the search for lower states (first steps chosen on PET-OMat-S v1.0.0, corrected to them), in the DFT code, 2 runs (121 to 122 atoms): 293 to 940 s each on 16 vCPUs (AMD EPYC).", "HSE06+D3(BJ) single point, with no result as it ran out of memory, 2 runs: 4,624 to 6,940 s each on 32 vCPUs (AMD EPYC 9755).", "HSE06+D3(BJ) single point of a cluster on its slab, with the search for lower states, in the DFT code, 2 runs (121 to 122 atoms): 113 to 245 s each on one H100.", "r²SCAN+rVV10 single points of a cluster lifted off its slab, with the search for lower states, in the DFT code (2 atoms): 233 s on 8 vCPUs (AMD EPYC 9755).", "r²SCAN+rVV10 relaxation of a clean slab (120 atoms): 645 s on 16 vCPUs (AMD EPYC 9R45).", "test of whether clusters break a slab's bonds, on the learned potential PET-MAD-S v1.6.0 (124 atoms): 430 s on 4 vCPUs (AMD EPYC).", "test of whether clusters break a slab's bonds, on the learned potential PET-OMat-S v1.0.0 (124 atoms): 362 s on 4 vCPUs (AMD EPYC).", "drawing of a cluster's random starts, 5 runs (121 to 123 atoms): 3 s each on 4 vCPUs (AMD EPYC).", "r²SCAN+rVV10 points that relax a cluster, in the DFT code (121 atoms): 112 s on 8 vCPUs (AMD EPYC 9755).", "PBEsol relaxation of a clean slab, 2 runs (120 atoms): 86 to 422 s each on 16 vCPUs (AMD EPYC, Intel Xeon).", "rev-vdW-DF2 relaxation of a clean slab, 2 runs (120 atoms): 250 to 708 s each on 16 vCPUs (AMD EPYC 9755).", "r²SCAN+rVV10 single point of a clean slab, with the search for lower states, in the DFT code (120 atoms): 1,278 s on 16 vCPUs (Intel Xeon).", "r²SCAN+rVV10 states of a free atom in the DFT code (1 atoms): 60 s on 8 vCPUs (AMD EPYC).", "r²SCAN+rVV10 relaxation of a bulk metal in the DFT code (2 atoms): 21 s on 8 vCPUs (AMD EPYC).", "r²SCAN+rVV10 single point of a clean slab, for its band edges, in the DFT code (120 atoms): 28 s on 32 vCPUs (Intel Xeon).", "PBEsol single point of a clean slab, with the search for lower states, in the DFT code (120 atoms): 184 s on 16 vCPUs (AMD EPYC).", "PBEsol states of a free atom in the DFT code (1 atoms): 14 s on 8 vCPUs (AMD EPYC).", "PBEsol relaxation of a bulk metal in the DFT code (2 atoms): 10 s on 8 vCPUs (AMD EPYC).", "rev-vdW-DF2 single point of a clean slab, with the search for lower states, in the DFT code (120 atoms): 477 s on 16 vCPUs (Intel Xeon).", "rev-vdW-DF2 states of a free atom in the DFT code (1 atoms): 30 s on 8 vCPUs (AMD EPYC).", "rev-vdW-DF2 relaxation of a bulk metal in the DFT code (2 atoms): 11 s on 8 vCPUs (AMD EPYC).", "single point of the clean slab, with no result as it ran out of memory: 3,961 s on 32 vCPUs (AMD EPYC 9755).", "HSE06+D3(BJ) single point of a clean slab, with the search for lower states, in the DFT code (120 atoms): 4,946 s on 60 vCPUs (Intel Xeon).", "HSE06+D3(BJ) states of a free atom in the DFT code (1 atoms): 48 s on 8 vCPUs (AMD EPYC).", "HSE06+D3(BJ) single point of a clean slab, for its band edges, in the DFT code (120 atoms): 295 s on 32 vCPUs (AMD EPYC 9755)."]}